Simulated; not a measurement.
{"material": "P6/mmm SrAg₅(0001) on I-42m NiSi₃P₄(101)", "family": "metals on semiconductors and insulators", "design": {"substrate": "NiSi3P4", "film": "SrAg5", "fit": 1}, "method": "One abrupt interface between two stoichiometric slabs in vacuum, at 0 K, with the film strained to the substrate. Indices are on the axes of each space group's standard setting. Each crystal was relaxed beforehand in r²SCAN+rVV10 in VASP. The learned potential PET-MAD ranked its faces and endings, and with D3 chose the arrangement, and but for magnetic metals and some other magnets set the film's thinning and inner displacements and each slab's far face, which DFT holds as they are. r²SCAN+rVV10 in our DFT code (PAW, 480 eV, dipole correction) relaxed up to 6 Å on each side of the interface, and the same atoms of each slab alone, for up to three pairs of endings. The values are those of the pair with the highest work of separation less the cost of its two cuts, which is the potential's less what the bare slabs gain in DFT. Band edges are those of the unstrained bulk crystals in HSE06, plus any spin–orbit shift from r²SCAN in VASP, lined up by the atoms' potentials in each slab's middle, and followed to the interface along any field there.", "check_against_measurements": {"summary": "The barriers were compared with published measurements on 249 pairs, whatever face was measured and with a pair's two barriers related by its measured gap, and were 0.45 eV off for electrons and 0.53 for holes (root mean square), with the largest misses on wide gaps. Their differences between two substrates under one metal beat predicting none, though for electrons only narrowly without the gaps of over 5 eV, but those between two metals on one substrate didn't: they were 0.44 eV off against 0.38, though 70% of those measured at 0.2 eV or more had the right sign. The works were compared with those of 62 pairs, mostly from liquid drops on ceramics or glass and then raised by 28% (the median by which the solid metals' calculated surface energies exceed their liquids' measured surface tensions), and were 0.76 J/m² too high on average, most of all on nitrides, SiC and diamond, and their differences were worse than predicting none (1.04 against 0.54 J/m²). The dipole is unchecked. Where two metals' barriers were calculated to differ by 0.65 eV or more, the measured difference was typically a third of that, so a ranking of metals is the calculation's, and may not hold in real contacts. The 25 electron barriers that were calculated at 0.6 eV or less, with 1.5 eV or more for holes, were 0.5 eV too low on average. About a fifth of the library was added after this comparison: most of its magnets, ordered alloys and semimetals, every crystal of over 24 atoms, and those with Pr, Nd or a noble gas. Eleven electron barriers with those metals, seven of them Cr's, were then 0.77 eV off, or 0.43 without Cr on BN, which was 2.2 eV too low. Three more were stopped unfinished.", "properties": {"electron barrier": {"bar": "missed, with an error in a change of substrate of 0.63 eV, against a bar of 0.40 and 1.31 for predicting no change", "least_change_taken_as_resolved": "0.65 eV"}, "hole barrier": {"bar": "missed, with an error in a change of substrate of 0.80 eV, against a bar of 0.40 and 1.71 for predicting no change", "least_change_taken_as_resolved": "0.8 eV"}}, "failed": {"a barrier's change between two metals on one substrate": "an error of 0.44 eV, against a bar of 0.40 and 0.38 for predicting no change", "work of separation": "an error in a change of 1.04 J/m², against a bar of 0.45 and 0.54 for predicting no change"}}, "known_limit": "Against measurements of liquid metals on crystals with a gap, this method's works of separation did worse than predicting no change. They are those of ideal, clean faces, and can be many times the measured ones, above all on diamond, SiC and nitrides. Our DFT code often warns that a k-mesh, which is shifted off Γ, lacks the crystal's symmetry. For 107 bulk crystals with that warning, the HSE06 gaps were within 0.1 eV of VASP's. Its effect on the slabs is untested.", "warnings": ["Nothing tests how far the two crystals would react in time, or whether this interface could be grown. Other faces, endings or oxygen contents can give very different values."], "caution": "Some of these results are doubtful; see the notes after them.", "substrate": {"formula": "NiSi3P4", "space_group": "I-42m", "lattice_lengths_A": [5.155, 5.155, 10.338], "face": "(101)", "cells_in_the_ending": 2, "outer_planes_before_relaxing": "Ni, P₂ at 0.6 Å, Si₂ at 1.2 Å, P₂ at 1.7 Å", "on_the_relaxed_bare_face": "each element's outermost atom lies at a depth of 0.0 Å for P, 0.7 Å for Si and 0.9 Å for Ni", "hse06_gap_eV": 0.91, "r2scan_rvv10_gap_without_spin_orbit_coupling_eV": 0.42, "spin_orbit_coupling_included": false, "bare_ionisation_energy_eV": 5.82, "bare_electron_affinity_eV": 4.91}, "film": {"formula": "SrAg5", "space_group": "P6/mmm", "lattice_lengths_A": [5.697, 5.697, 4.548], "face": "(0001)", "cells_in_the_ending": 1, "outer_planes_before_relaxing": "SrAg₂, Ag₃ at 2.3 Å", "on_the_relaxed_bare_face": "each element's outermost atom lies at a depth of 0.0 Å for Ag and 0.3 Å for Sr", "note": "The lattice lengths are the unstrained crystal's, and the bare levels the strained film's.", "bare_work_function_eV": 3.62}, "fit": "4 cells of SrAg₅(0001) on 4 of NiSi₃P₄(101), with [1-100] along [010], in 119.1 Å² and 232 atoms; the film is strained by +4.5% and +1.4% in the plane and −2.3% along its normal", "values": {"electron_barrier_eV": 0.62, "hole_barrier_eV": 0.3, "work_of_separation_J_per_m2": 1.76, "shortest_distance_across_A": 2.46, "interface_dipole_eV": -1.9}, "standard_errors": {"electron_barrier_eV": 0.2, "hole_barrier_eV": 0.2, "interface_dipole_eV": 0.2}, "definitions": {"electron_barrier_eV": "The substrate's conduction edge less the Fermi level.", "hole_barrier_eV": "The Fermi level less the substrate's valence edge.", "work_of_separation_J_per_m2": "The energy to part the interface into two relaxed slabs, with the film still strained.", "shortest_distance_across_A": "The shortest distance between an atom of the substrate and one of the film.", "interface_dipole_eV": "How far joining raises the film's levels against the substrate's, from where a common vacuum level puts them.", "standard_errors": "Rough allowances for tied endings, a field in a slab, charge in r²SCAN's bands or a semimetal's gap on the k-mesh. They aren't statistical, and leave out the method's own error."}, "search": ["the learned potential PET-MAD, with D3's dispersion, relaxed 32 placings of 4 pairs of endings, and has a work of separation of 1.84 J/m² for this one", "NiSi₃P₄(101) is made neutral by a partly filled outer plane, and ends, before relaxing and in 2 cells of its face, in Ni, P₂ at 0.6 Å, Si₂ at 1.2 Å, P₂ at 1.7 Å", "SrAg₅ ends, before relaxing and in one cell of its face, in SrAg₂, Ag₃ at 2.3 Å"], "other_endings": ["in the same DFT with NiSi₃P₄ ending in Si, P₂ at 0.6 Å, Si₂ at 1.2 Å, P₂ at 1.7 Å, which ranks 0.21 J/m² behind: electron barrier 0.45 eV, hole barrier 0.46 eV, dipole −1.39 eV and work of separation 1.70 J/m², with a bare ionisation energy of 5.48 eV for NiSi₃P₄ and Ag–Si nearest across (its joined cell's furthest atom, of Si, moved 1.30 Å; less sure, for states deep in a bare slab's gap, a rearranged joined cell, a rearranged bare slab and a slab that may have changed form)", "in the same DFT with SrAg₅ ending in Ag₃, SrAg₂ at 2.3 Å, which ranks 0.23 J/m² behind: electron barrier 0.58 eV, hole barrier 0.33 eV, dipole −1.34 eV and work of separation 1.53 J/m², with a bare work function of 4.15 eV for SrAg₅ and Ag–P nearest across (its joined cell's furthest atom, of Ni, moved 1.04 Å; less sure, for charge in r²SCAN's own bands, states deep in a bare slab's gap and a rearranged bare slab)"], "bonding": "shortest distance across 2.46 Å (Ag–Si, the film's atom first); contacts within 1.17 times their covalent radii and 0.7 Å of both atoms' shortest: Ag–Si 2.5 per nm² at 2.46–2.66 Å, Ag–P 5.0 per nm² at 2.49–2.72 Å, Ag–Ni 3.4 per nm² at 2.65–2.75 Å, Sr–Ni 1.7 per nm² at 2.91–3.00 Å, Sr–P 4.2 per nm² at 2.92–3.18 Å, Sr–Si 2.5 per nm² at 3.17–3.55 Å", "structure": {"cell_A": [[10.31, 0.0, 0.0], [0.0, 11.552, 0.0], [0.0, 0.0, 48.0]], "symbols": "Ni P P Si Si P P Si Si P P Si Si P P Ni Ni P P Si Si P P Si Si P P Si Si P P Ni Ni P P Si Si P P Si Si P P Si Si P P Ni Ni P P Si Si P P Si Si P P Si Si P P Ni Ni P P Si Si P P Si Si P P Si Si P P Ni Ni P P Si Si P P Si Si P P Si Si P P Ni Ni P P Si Si P P Si Si P P Si Si P P Ni Ni P P Si Si P P Si Si P P Si Si P P Ni Ni P P Si Si P P Si Si P P Si Si P P Ni Ni P P Si Si P P Si Si P P Si Si P P Ni Ag Ag Ag Sr Ag Ag Ag Ag Ag Sr Ag Ag Ag Ag Ag Sr Ag Ag Ag Ag Ag Sr Ag Ag Ag Ag Ag Sr Ag Ag Ag Ag Ag Sr Ag Ag Ag Ag Ag Sr Ag Ag Ag Ag Ag Sr Ag Ag Ag Ag Ag Sr Ag Ag Ag Ag Ag Sr Ag Ag Ag Ag Ag Sr Ag Ag Ag Ag Ag Sr Ag Ag", "substrate_atoms": 160, "positions_from_the_learned_potential_A": [[0.87, 10.98, 7.09], [3.67, 7.49, 6.56], [1.09, 1.62, 6.7], [2.49, 9.25, 7.31], [0.35, 3.07, 8.24], [3.97, 10.91, 7.8], [1.22, 5.13, 7.73], [2.45, 0.96, 8.29], [10.16, 6.97, 8.23], [1.32, 8.52, 9.12], [3.53, 2.79, 9.13], [0.07, 10.34, 9.57], [2.5, 4.74, 9.53], [1.25, 0.61, 10.18], [3.85, 6.45, 10.13], [0.01, 2.38, 10.55], [2.6, 8.08, 10.78], [3.81, 9.77, 11.29], [1.23, 4.03, 11.29], [2.58, 0.04, 11.86], [0.0, 5.81, 11.86], [3.91, 1.81, 12.37], [1.33, 7.58, 12.37], [2.58, 3.5, 13.02], [0.0, 9.28, 13.02], [1.33, 10.97, 13.66], [3.91, 5.19, 13.66], [0.0, 1.19, 14.17], [2.58, 6.96, 14.17], [1.25, 3.0, 14.76], [3.82, 8.77, 14.76], [0.0, 4.65, 15.32], [2.58, 10.43, 15.32], [3.82, 0.53, 15.89], [1.25, 6.31, 15.89], [2.58, 2.34, 16.48], [0.0, 8.11, 16.48], [3.91, 4.11, 16.99], [1.33, 9.88, 16.99], [2.58, 5.8, 17.63], [0.0, 0.03, 17.63], [1.33, 1.72, 18.27], [3.91, 7.49, 18.27], [0.0, 3.49, 18.78], [2.58, 9.26, 18.78], [1.25, 5.3, 19.37], [3.82, 11.07, 19.37], [0.0, 6.95, 19.94], [2.58, 1.18, 19.94], [3.82, 2.83, 20.5], [1.25, 8.61, 20.5], [2.58, 4.64, 21.09], [0.0, 10.41, 21.09], [3.91, 6.41, 21.6], [1.33, 0.63, 21.6], [2.58, 8.1, 22.24], [0.0, 2.33, 22.24], [1.33, 4.02, 22.89], [3.91, 9.79, 22.89], [0.0, 5.79, 23.4], [2.58, 0.01, 23.4], [1.25, 7.58, 23.98], [3.84, 1.79, 24.01], [0.03, 9.28, 24.49], [2.61, 3.47, 24.5], [3.86, 5.12, 25.09], [1.27, 10.91, 25.13], [2.66, 6.95, 25.68], [0.0, 1.14, 25.75], [3.95, 8.75, 26.11], [1.36, 2.91, 26.15], [2.52, 10.32, 26.94], [0.07, 4.65, 26.84], [1.43, 6.37, 27.48], [3.8, 0.57, 27.64], [10.1, 7.9, 27.96], [2.3, 2.28, 28.12], [1.17, 9.65, 28.59], [3.83, 3.98, 28.57], [3.37, 6.13, 28.46], [6.03, 10.98, 7.09], [8.83, 7.49, 6.56], [6.24, 1.62, 6.7], [7.64, 9.25, 7.31], [5.5, 3.07, 8.24], [9.13, 10.91, 7.8], [6.38, 5.13, 7.73], [7.61, 0.96, 8.29], [5.0, 6.97, 8.23], [6.47, 8.52, 9.12], [8.69, 2.79, 9.13], [5.22, 10.34, 9.57], [7.66, 4.74, 9.53], [6.4, 0.61, 10.18], [9.0, 6.45, 10.13], [5.17, 2.38, 10.55], [7.76, 8.08, 10.78], [8.96, 9.77, 11.29], [6.38, 4.03, 11.29], [7.73, 0.04, 11.86], [5.15, 5.81, 11.86], [9.06, 1.81, 12.37], [6.49, 7.58, 12.37], [7.73, 3.5, 13.02], [5.15, 9.28, 13.02], [6.49, 10.97, 13.66], [9.06, 5.19, 13.66], [5.15, 1.19, 14.17], [7.73, 6.96, 14.17], [6.4, 3.0, 14.76], [8.98, 8.77, 14.76], [5.15, 4.65, 15.32], [7.73, 10.43, 15.32], [8.98, 0.53, 15.89], [6.4, 6.31, 15.89], [7.73, 2.34, 16.48], [5.15, 8.11, 16.48], [9.06, 4.11, 16.99], [6.49, 9.88, 16.99], [7.73, 5.8, 17.63], [5.15, 0.03, 17.63], [6.49, 1.72, 18.27], [9.06, 7.49, 18.27], [5.15, 3.49, 18.78], [7.73, 9.26, 18.78], [6.4, 5.3, 19.37], [8.98, 11.07, 19.37], [5.15, 6.95, 19.94], [7.73, 1.18, 19.94], [8.98, 2.83, 20.5], [6.4, 8.61, 20.5], [7.73, 4.64, 21.09], [5.15, 10.41, 21.09], [9.06, 6.41, 21.6], [6.49, 0.63, 21.6], [7.73, 8.1, 22.24], [5.15, 2.33, 22.24], [6.49, 4.02, 22.89], [9.06, 9.79, 22.89], [5.15, 5.79, 23.4], [7.73, 0.01, 23.4], [6.42, 7.57, 23.99], [8.99, 1.8, 24.0], [5.21, 9.28, 24.46], [7.74, 3.46, 24.52], [9.01, 5.11, 25.09], [6.38, 10.93, 25.12], [7.81, 6.93, 25.69], [5.13, 1.15, 25.81], [9.05, 8.76, 26.12], [6.49, 2.93, 26.18], [7.6, 10.33, 26.94], [5.15, 4.63, 26.89], [6.6, 6.31, 27.49], [8.96, 0.57, 27.51], [4.92, 7.79, 27.96], [7.63, 2.35, 28.07], [6.23, 9.63, 28.64], [9.11, 4.03, 28.54], [8.53, 6.23, 28.53], [0.72, 9.61, 41.44], [3.29, 11.06, 41.41], [0.71, 0.95, 41.44], [8.45, 11.05, 39.37], [1.58, 11.06, 39.24], [10.17, 2.39, 39.24], [0.72, 9.61, 37.03], [3.3, 11.06, 37.03], [0.72, 0.94, 37.03], [8.46, 11.04, 34.85], [1.6, 11.06, 34.75], [10.16, 2.41, 34.78], [0.65, 9.64, 32.48], [3.32, 11.06, 32.5], [0.7, 0.98, 32.52], [8.61, 10.95, 30.3], [1.67, 11.46, 30.21], [0.39, 2.53, 29.96], [0.72, 3.84, 41.44], [3.29, 5.28, 41.41], [0.71, 6.72, 41.44], [8.45, 5.28, 39.37], [1.58, 5.28, 39.24], [10.17, 8.17, 39.24], [0.72, 3.83, 37.03], [3.3, 5.28, 37.03], [0.72, 6.72, 37.03], [8.44, 5.31, 35.12], [1.57, 5.24, 34.81], [10.2, 8.19, 34.81], [0.79, 3.81, 32.56], [3.31, 5.41, 32.61], [0.78, 6.73, 32.64], [8.45, 5.02, 31.22], [1.55, 5.36, 30.28], [9.88, 7.73, 30.42], [5.87, 0.95, 41.44], [8.45, 2.39, 41.41], [5.87, 3.83, 41.44], [3.3, 2.39, 39.37], [6.73, 2.39, 39.24], [5.02, 5.28, 39.24], [5.87, 0.94, 37.03], [8.45, 2.39, 37.03], [5.87, 3.83, 37.03], [3.31, 2.37, 35.07], [6.74, 2.36, 34.78], [5.04, 5.27, 34.8], [5.89, 0.84, 32.53], [8.47, 2.14, 32.54], [5.88, 3.79, 32.6], [3.42, 2.48, 31.09], [6.63, 2.24, 30.3], [5.11, 5.39, 30.34], [5.87, 6.72, 41.44], [8.45, 8.17, 41.41], [5.87, 9.61, 41.44], [3.3, 8.16, 39.37], [6.73, 8.17, 39.24], [5.02, 11.05, 39.24], [5.87, 6.72, 37.03], [8.45, 8.17, 37.03], [5.87, 9.61, 37.03], [3.28, 8.16, 34.9], [6.65, 8.21, 34.8], [5.01, 11.02, 34.76], [5.88, 6.75, 32.58], [8.41, 8.21, 32.68], [5.85, 9.59, 32.4], [3.12, 8.31, 30.58], [7.01, 7.84, 30.23], [4.9, 11.35, 29.95]], "relaxed_positions_A": [[0.87, 10.98, 7.09], [3.67, 7.49, 6.56], [1.09, 1.62, 6.7], [2.49, 9.25, 7.31], [0.35, 3.07, 8.24], [3.97, 10.91, 7.8], [1.22, 5.13, 7.73], [2.45, 0.96, 8.29], [10.16, 6.97, 8.23], [1.32, 8.52, 9.12], [3.53, 2.79, 9.13], [0.07, 10.34, 9.57], [2.5, 4.74, 9.53], [1.25, 0.61, 10.18], [3.85, 6.45, 10.13], [0.01, 2.38, 10.55], [2.6, 8.08, 10.78], [3.81, 9.77, 11.29], [1.23, 4.03, 11.29], [2.58, 0.04, 11.86], [0.0, 5.81, 11.86], [3.91, 1.81, 12.37], [1.33, 7.58, 12.37], [2.58, 3.5, 13.02], [0.0, 9.28, 13.02], [1.33, 10.97, 13.66], [3.91, 5.19, 13.66], [0.0, 1.19, 14.17], [2.58, 6.96, 14.17], [1.25, 3.0, 14.76], [3.82, 8.77, 14.76], [0.0, 4.65, 15.32], [2.58, 10.43, 15.32], [3.82, 0.53, 15.89], [1.25, 6.31, 15.89], [2.58, 2.34, 16.48], [0.0, 8.11, 16.48], [3.91, 4.11, 16.99], [1.33, 9.88, 16.99], [2.58, 5.8, 17.63], [0.0, 0.03, 17.63], [1.33, 1.72, 18.27], [3.91, 7.49, 18.27], [0.0, 3.49, 18.78], [2.58, 9.26, 18.78], [1.25, 5.3, 19.37], [3.82, 11.07, 19.37], [0.0, 6.95, 19.94], [2.58, 1.18, 19.94], [3.82, 2.83, 20.5], [1.25, 8.61, 20.5], [2.58, 4.64, 21.09], [0.0, 10.41, 21.09], [3.91, 6.41, 21.6], [1.33, 0.63, 21.6], [2.58, 8.1, 22.24], [0.0, 2.33, 22.24], [1.33, 4.02, 22.89], [3.91, 9.79, 22.89], [0.0, 5.79, 23.4], [2.58, 0.01, 23.4], [1.23, 7.6, 23.98], [3.84, 1.8, 24.01], [0.0, 9.27, 24.54], [2.61, 3.48, 24.53], [3.86, 5.13, 25.12], [1.27, 10.91, 25.15], [2.62, 6.96, 25.65], [-0.02, 1.14, 25.74], [3.91, 8.74, 26.14], [1.34, 2.91, 26.17], [2.48, 10.32, 26.97], [0.08, 4.65, 26.85], [1.45, 6.36, 27.49], [3.78, 0.57, 27.67], [10.08, 7.86, 27.98], [2.32, 2.31, 28.13], [1.13, 9.63, 28.64], [3.88, 4.01, 28.6], [3.35, 6.14, 28.57], [6.03, 10.98, 7.09], [8.83, 7.49, 6.56], [6.24, 1.62, 6.7], [7.64, 9.25, 7.31], [5.5, 3.07, 8.24], [9.13, 10.91, 7.8], [6.38, 5.13, 7.73], [7.61, 0.96, 8.29], [5.0, 6.97, 8.23], [6.47, 8.52, 9.12], [8.69, 2.79, 9.13], [5.22, 10.34, 9.57], [7.66, 4.74, 9.53], [6.4, 0.61, 10.18], [9.0, 6.45, 10.13], [5.17, 2.38, 10.55], [7.76, 8.08, 10.78], [8.96, 9.77, 11.29], [6.38, 4.03, 11.29], [7.73, 0.04, 11.86], [5.15, 5.81, 11.86], [9.06, 1.81, 12.37], [6.49, 7.58, 12.37], [7.73, 3.5, 13.02], [5.15, 9.28, 13.02], [6.49, 10.97, 13.66], [9.06, 5.19, 13.66], [5.15, 1.19, 14.17], [7.73, 6.96, 14.17], [6.4, 3.0, 14.76], [8.98, 8.77, 14.76], [5.15, 4.65, 15.32], [7.73, 10.43, 15.32], [8.98, 0.53, 15.89], [6.4, 6.31, 15.89], [7.73, 2.34, 16.48], [5.15, 8.11, 16.48], [9.06, 4.11, 16.99], [6.49, 9.88, 16.99], [7.73, 5.8, 17.63], [5.15, 0.03, 17.63], [6.49, 1.72, 18.27], [9.06, 7.49, 18.27], [5.15, 3.49, 18.78], [7.73, 9.26, 18.78], [6.4, 5.3, 19.37], [8.98, 11.07, 19.37], [5.15, 6.95, 19.94], [7.73, 1.18, 19.94], [8.98, 2.83, 20.5], [6.4, 8.61, 20.5], [7.73, 4.64, 21.09], [5.15, 10.41, 21.09], [9.06, 6.41, 21.6], [6.49, 0.63, 21.6], [7.73, 8.1, 22.24], [5.15, 2.33, 22.24], [6.49, 4.02, 22.89], [9.06, 9.79, 22.89], [5.15, 5.79, 23.4], [7.73, 0.01, 23.4], [6.39, 7.59, 23.97], [8.98, 1.81, 24.0], [5.18, 9.27, 24.51], [7.75, 3.48, 24.55], [9.02, 5.13, 25.12], [6.38, 10.92, 25.14], [7.76, 6.94, 25.67], [5.11, 1.14, 25.81], [9.02, 8.75, 26.17], [6.47, 2.92, 26.2], [7.58, 10.34, 26.96], [5.18, 4.63, 26.9], [6.6, 6.33, 27.5], [8.96, 0.59, 27.55], [4.89, 7.79, 27.98], [7.65, 2.39, 28.08], [6.19, 9.64, 28.67], [9.13, 4.08, 28.58], [8.49, 6.27, 28.63], [0.72, 9.61, 41.46], [3.3, 11.06, 41.44], [0.72, 0.95, 41.46], [8.46, 11.05, 39.4], [1.58, 11.06, 39.26], [10.18, 2.39, 39.26], [0.72, 9.61, 37.05], [3.3, 11.06, 37.05], [0.72, 0.94, 37.05], [8.47, 11.04, 34.84], [1.6, 11.06, 34.78], [10.17, 2.41, 34.8], [0.66, 9.65, 32.52], [3.33, 11.07, 32.54], [0.69, 0.98, 32.56], [8.59, 10.93, 30.3], [1.66, 11.42, 30.29], [0.4, 2.5, 29.97], [0.72, 3.84, 41.46], [3.3, 5.28, 41.44], [0.72, 6.72, 41.46], [8.46, 5.28, 39.4], [1.58, 5.28, 39.26], [10.18, 8.17, 39.26], [0.72, 3.83, 37.05], [3.3, 5.28, 37.05], [0.72, 6.72, 37.05], [8.44, 5.31, 35.17], [1.58, 5.25, 34.84], [10.2, 8.18, 34.83], [0.8, 3.81, 32.6], [3.31, 5.41, 32.62], [0.8, 6.73, 32.68], [8.47, 5.04, 31.26], [1.5, 5.37, 30.32], [9.92, 7.74, 30.46], [5.87, 0.95, 41.46], [8.45, 2.4, 41.44], [5.87, 3.84, 41.46], [3.3, 2.39, 39.4], [6.74, 2.4, 39.26], [5.02, 5.28, 39.26], [5.88, 0.94, 37.05], [8.45, 2.39, 37.05], [5.88, 3.83, 37.05], [3.31, 2.38, 35.1], [6.74, 2.36, 34.81], [5.03, 5.28, 34.82], [5.89, 0.87, 32.56], [8.47, 2.15, 32.56], [5.88, 3.81, 32.65], [3.41, 2.51, 31.1], [6.62, 2.26, 30.31], [5.16, 5.38, 30.38], [5.87, 6.73, 41.46], [8.45, 8.17, 41.44], [5.87, 9.61, 41.46], [3.3, 8.17, 39.4], [6.74, 8.17, 39.26], [5.02, 11.06, 39.26], [5.88, 6.72, 37.05], [8.45, 8.17, 37.05], [5.88, 9.61, 37.05], [3.29, 8.17, 34.92], [6.67, 8.2, 34.82], [5.02, 11.02, 34.8], [5.88, 6.76, 32.62], [8.42, 8.24, 32.71], [5.86, 9.61, 32.45], [3.16, 8.32, 30.63], [7.01, 7.84, 30.28], [4.87, 11.34, 30.04]], "largest_force_eV_per_A": 0.021}, "notes_on_the_results": {"warnings": ["Alone, the slab of NiSi₃P₄ has states deep in its gap, as a face that isn't fully reconstructed does. Its bare levels, the dipole and the work may therefore be far from a real surface's, and so may the line-up where the crystals hardly bond.", "The Fermi level has reached r²SCAN's own valence band, whose carriers hold it back, so the barriers are less sure. The edges are read just behind the relaxed atoms.", "Alone, the slab of NiSi₃P₄ has rearranged, moving an atom of Ni by 1.9 Å. Its bare levels are that slab's, and the work is measured against it."]}, "run_times": ["structure search with the learned potential PET-MAD and D3 (232 atoms): 849 s on 16 vCPUs (AMD EPYC).", "r²SCAN+rVV10 potentials and edges of a bulk crystal in our DFT code (8 atoms): 7 s on 16 vCPUs (Intel Xeon).", "HSE06 band edges of a bulk crystal in our DFT code (8 atoms): 8 s on 16 vCPUs (AMD EPYC).", "r²SCAN+rVV10 relaxation of a slab in our DFT code, 7 runs (72 to 232 atoms): 77 to 946 s each on 16 vCPUs (AMD EPYC, Intel Xeon).", "r²SCAN+rVV10 single point of a slab in our DFT code, 3 runs (232 atoms): 400 to 538 s each on 60 vCPUs (Intel Xeon).", "r²SCAN+rVV10 single point of a slab in our DFT code, 4 runs (72 to 160 atoms): 78 to 465 s each on 16 vCPUs (AMD EPYC, Intel Xeon)."]}